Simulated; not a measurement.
{"formula": "VAt3", "space_group": "P6_3/mcm", "property": "magnetic ground state among collinear orders", "method": {"name": "r²SCAN+rVV10", "program": "dft", "known_error": "On metals of V to Ni other than oxides and halides in our tests, it told rightly whether a magnet has a net moment or is an antiferromagnet in 82 of 96, made strong magnets' net moments 14% too large on average, and gave moments to 13 of 22 that have no magnetic order."}, "notes": ["The moments are spins alone, and a site's is that within a sphere whose radius is about 0.4 of its atom's shortest bond.", "The values with spin–orbit coupling rest on a further run, with no atom moved and the spins started along c. All the others leave it out.", "The polarisation is averaged over about 0.1 eV.", "Nearly all the compounds of At from which the hull is built are copies of like elements' compounds, so a missing competing phase is likelier than usual.", "Spin–orbit coupling, left out unless a result names it, is strong in At. In our r²SCAN tests it raised four astatides' formation energies by 0.2 eV per At atom, lowered KAtF₄'s by as much, and narrowed the astatides' gaps by up to 0.9 eV.", "In our tests, without rVV10, r²SCAN made most magnetic metals' net moments too large, a few by over half. A weak moment can be several times too large, and even a large one may not be real."], "caution": "Some of these results are doubtful; see the notes after them.", "structure": {"cell": {"a": 7.21, "c": 6.647}, "sites": [["V", "2b", 0, 0, 0], ["At", "6g", 0.3215, 0, 0.25]], "relaxed_in": "r²SCAN+rVV10", "starting_structure": "a guess, made by putting other elements into another crystal's structure, with its cell estimated from like compounds, by learned potentials and a fit to DFT's volumes"}, "values": {"magnetic_order": "ferromagnetic", "kind_of_order_is_decided_in_this_method": true, "net_moment_μB_per_formula_unit": 2.0, "magnetisation_T": 0.16, "site_moments_μB": {"V": 2.13, "At": -0.08}, "spin_polarisation_at_fermi_level_percent": 99, "whole_band_gap_of_the_insulating_spin_eV": 1.02, "with_spin_orbit": {"sizes_of_spin_moments_μB": {"V": 2.28}, "net_spin_moment_μB_per_formula_unit": 2.29}, "without_it_on_the_same_k_points": {"sizes_of_spin_moments_μB": {"V": 2.13}, "net_spin_moment_μB_per_formula_unit": 2.0}, "list_of_orders": [{"order": "parallel spins", "energy_meV_per_magnetic_atom": 0}, {"order": "spins opposed in none of the V–V pairs at 3.32 Å and 2/3 at 7.21 Å", "energy_meV_per_magnetic_atom": 13.0}, {"order": "spins opposed in half of the V–V pairs at 3.32 Å and none at 7.21 Å", "energy_meV_per_magnetic_atom": 56}, {"order": "spins opposed in half of the V–V pairs at 3.32 Å and 2/3 at 7.21 Å", "energy_meV_per_magnetic_atom": 69}, {"order": "spins opposed in all of the V–V pairs at 3.32 Å and 2/3 at 7.21 Å", "energy_meV_per_magnetic_atom": 71}]}, "ground_state": {"method": "r²SCAN+rVV10", "program": "dft", "energy_above_hull_meV_per_atom": 11}, "notes_on_the_results": {"notes": ["By their coarse meshes of k-points, the list's energies can be several meV off.", "Another structure of this formula, one built by analogy with a form of CrI₃, in space group P3_112, lies 9 meV per atom below the crystal.", "This is the lowest state found from seven collinear starts. The list's distances and energies, per V, are from rougher runs with fewer k-points, on the structure relaxed from parallel spins. With the two compared states relaxed and with the full k-points, the best other state lies 11.7 meV per V higher. The list leaves out further states, from +106 up.", "It is a half-metal, with its gap in the minority spin.", "Spin–orbit coupling takes the ground state's density of states at the Fermi level from 0.85 to 0.45 per eV per atom. So large a change may come from a sharp peak, and is then unreliable."]}}